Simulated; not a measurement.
{"title": "Diffusion of Si through TaB₂, as an interstitial", "series": ["Guests in TaB₂, between the sites", "Si in conducting borides, oxides and phosphides, between the sites"], "method": "Plane-wave PAW DFT in our DFT code, in a neutral periodic cell of the ideal crystal, of fixed size, at 0 K, with no zero-point energy or spin–orbit coupling. The learned potentials PET-MAD-S 1.6 and PET-OMat-S 1.0 proposed starting structures, and give none of the values. r²SCAN relaxed them with quicker settings: a 2×2×2 k-mesh, a smearing of 0.2 eV, coarser grids, larger cores for a host's late metals, and plane waves that fade out around 390 eV. r²SCAN's energies are single points at those structures, on a 6×6×5 mesh (interpolated from a coarser one) with that cutoff at 390 eV and a search for lower electronic and magnetic states, and are extrapolated from a smearing of 0.1 eV to none. PBEsol, RPBE and optB86b-vdW gave single points on the coarse mesh, with spin only where r²SCAN has moments and with those structures stretched to each one's own lattice, and take r²SCAN's correction for the mesh. HSE06 did likewise at r²SCAN's lattice, for r²SCAN's lowest form and highest saddle alone, though a hybrid on so coarse a mesh is unreliable in a conductor. Tantalum has 13 valence electrons.", "search": "As the barrier was high, each potential led a search of its own. In the one that is kept, the potential found 23 forms and tried 106 paths between them. Over both, r²SCAN made 94 relaxations, screened the saddles that could matter by single points, and made 83 climbing-image elastic bands, from bent starts. No saddle's vibrations were calculated. The search lets the guest push out a host atom that stays near, but adds no other defect to the ideal crystal. This is diffusion through the perfect lattice, while in a real film grain boundaries are often much faster.", "definitions": "The migration barrier is the highest saddle of the lowest path found on which the guest can travel without end, over the defect's lowest form. The highest saddle over the guest's own element is the solution energy plus the barrier. The guest comes from diamond-cubic Si. A relaxation volume is by how much the defect would swell the crystal at a fixed shape (which the bulk modulus also assumes), and directions are on the conventional cell's three axes.", "known_errors": "Interstitials' barriers in compounds haven't been checked against measurements. In tests, a final mesh 1.6 times as dense moved 9 barriers by 0.01 eV on average (0.4% of their size, and 0.03 eV at most), and 21 vacancies' formation energies by 0.03 eV on average (1.4% of their size, and 0.13 eV at most). Cells of twice the size moved 14 barriers by 0.09 eV on average (3.0% of their size, and 0.39 eV at most), and 12 vacancies' formation energies by 0.07 eV on average (2.3% of their size, and 0.29 eV at most). VASP in our DFT code's place moved 7 barriers by 0.01 eV on average (0.3% of their size, and 0.02 eV at most), and 4 vacancies' formation energies by 0.01 eV on average (0.3% of their size, and 0.02 eV at most). The search can miss a lower path or form. Of 53 routes that a test searched again, twice as hard and with other potentials, 4 ended with a saddle or a resting form over 0.1 eV lower, and 2 with one that much higher, by up to 23% of the barrier. ", "doubts": ["Some of these results are doubtful; see the notes after them."], "host": {"name": "TaB₂", "structure": "AlB₂ type", "space_group": "P6/mmm (191)", "r²SCAN lattice constants, Å": [3.09, 3.09, 3.304], "r²SCAN bulk modulus, GPa": 315, "supercell": "192 sites, at least 12.36 Å from their images", "formation energy, eV per atom": {"r²SCAN": -0.68, "PBEsol": -0.71, "RPBE": -0.63, "optB86b-vdW": -0.66}, "r²SCAN mean Bader charges, e": {"Ta": 1.53, "B": -0.76}}, "values": {"migration barrier, eV": {"r²SCAN": 3.71, "PBEsol": 3.53, "RPBE": 3.5, "optB86b-vdW": 3.5, "HSE06": 3.76}, "solution energy, eV": {"r²SCAN": 7.96, "PBEsol": 7.95, "RPBE": 7.58, "optB86b-vdW": 7.76}, "highest saddle over the guest's own element, eV": {"r²SCAN": 11.67, "PBEsol": 11.48, "RPBE": 11.07, "optB86b-vdW": 11.26}, "directions": "That barrier is for travel within the (0 0 1) plane or any equivalent.", "migration barrier in all three dimensions (an upper bound), eV": {"r²SCAN": 3.9, "PBEsol": 3.63, "RPBE": 3.65, "optB86b-vdW": 3.62}, "with the guest never resting on a host atom's site": {"lowest such form over the lowest of all, eV": {"r²SCAN": 3.21, "PBEsol": 3.07, "RPBE": 3.07, "optB86b-vdW": 3.06}, "migration barrier from that form, eV": {"r²SCAN": 0.5, "PBEsol": 0.46, "RPBE": 0.42, "optB86b-vdW": 0.44}}, "agreement": "r²SCAN, PBEsol, RPBE and optB86b-vdW put the migration barrier from 3.50 to 3.71 eV, a spread of 6% of r²SCAN's value."}, "rates": {"about": "Each is log₁₀ of a rate in s⁻¹, as ν exp(−E/kT) with that functional's energy. ν is 4.9 THz, the frequency in a sine-shaped well of the limiting hop's r²SCAN height, length and mass. That leaves out the entropy and the number of equivalent hops, which can add two or more decades, and an error of 0.1 eV is 0.75 decades at 400 °C.", "one interstitial's passages over the highest saddle": {"100 °C": {"r²SCAN": -37.4, "PBEsol": -35.0, "RPBE": -34.5, "optB86b-vdW": -34.6}, "400 °C": {"r²SCAN": -15.1, "PBEsol": -13.8, "RPBE": -13.5, "optB86b-vdW": -13.5}, "800 °C": {"r²SCAN": -4.7, "PBEsol": -3.9, "RPBE": -3.7, "optB86b-vdW": -3.7}}}, "the lowest form, in r²SCAN": {"form": "The guest is on a site of B, 0.13 Å from its centre. Empty or shared site: B (1.7 Å from the guest). An atom of B (1.9 Å from the guest) lies off the sites, 1.57 Å from an atom of B. An atom of B (1.9 Å from the guest) lies off the sites, 1.57 Å from an atom of B.", "guest's nearest atoms' distances, Å": {"B": [1.93, 1.93, 1.94, 1.94]}, "guest's moment, μB": 0.0, "relaxation volume, Å³": 20.3, "atoms around the guest (x y z from it, Å)": "B 0.00 -1.77 -0.78; B 0.00 -1.77 0.78; B -1.63 1.04 0.00; B 1.63 1.04 0.00; Ta 0.00 1.96 1.71; Ta 0.00 1.96 -1.71; Ta 1.62 -0.74 1.90; Ta -1.62 -0.74 1.90; Ta -1.62 -0.74 -1.90; Ta 1.62 -0.74 -1.90; B 1.42 -2.50 0.00; B -1.42 -2.50 0.00; B -3.09 0.11 0.00; B 3.09 0.11 0.00; B -1.56 2.81 0.00; B 1.56 2.81 0.00; B 0.00 0.15 3.37; B 0.00 0.15 -3.37; B -3.02 -1.65 0.00; B 3.02 -1.65 0.00"}, "the highest saddle, in r²SCAN": {"on a hop in which": "the guest moves 1.8 Å", "guest's nearest atoms' distances, Å": {"B": [1.9, 1.9, 2.21, 2.21], "Ta": [2.19, 2.19]}, "guest's Bader charge, e": 1.39, "guest's Bader volume, Å³": 6.8, "guest's moment, μB": 0.0, "relaxation volume, Å³": 22.6, "atoms around the guest (x y z from it, Å)": "B 0.79 -0.45 1.66; B -0.79 0.45 1.66; Ta 1.03 1.81 -0.66; Ta -1.03 -1.81 -0.66; B 0.76 -0.44 -2.03; B -0.76 0.44 -2.03; Ta 2.25 -1.29 -0.38; Ta -2.25 1.29 -0.38; B 0.72 -2.21 1.32; B -0.72 2.21 1.32; B 2.28 0.48 1.32; B -2.28 -0.48 1.32; B 2.35 0.49 -2.10; B -2.35 -0.49 -2.10; B 0.75 -2.29 -2.11; B -0.75 2.30 -2.11; B 2.32 2.24 1.27; B -2.32 -2.24 1.27; B -0.78 -3.12 1.28; B 0.78 3.13 1.28; Ta 0.79 1.38 3.10; Ta -0.80 -1.38 3.10"}, "path": {"about": "Energies here are r²SCAN's with the quicker settings, over form A, which is the lowest with the final ones. These hops can be repeated without end, and each round advances the guest by 1.55 Å along [0 1 0] on average.", "forms": {"A": {"energy, eV": 0.0, "form": "The guest is on a site of B, 0.13 Å from its centre. Empty or shared site: B (1.7 Å from the guest). An atom of B (1.9 Å from the guest) lies off the sites, 1.57 Å from an atom of B. An atom of B (1.9 Å from the guest) lies off the sites, 1.57 Å from an atom of B."}, "B": {"energy, eV": 0.69, "form": "The guest is on a site of B, 0.2 Å from its centre. An atom of B (1.9 Å from the guest) lies off the sites, 1.65 Å from an atom of B."}, "C": {"energy, eV": 0.82, "form": "The guest is on a site of B, 0.18 Å from its centre. An atom of B (1.9 Å from the guest) lies off the sites, 1.59 Å from an atom of B."}, "D": {"energy, eV": 3.15, "form": "The guest lies off the sites, 1.12 Å from the nearest."}}, "hops": [{"from": "A", "to": "B", "in which": "an atom of B moves 0.65 Å and an atom of B moves 0.59 Å", "top, eV": 0.77}, {"from": "B", "to": "C", "in which": "an atom of B moves 1.5 Å", "top, eV": 1.32}, {"from": "C", "to": "D", "in which": "an atom of B moves 1.42 Å and the guest moves 1.29 Å", "top, eV": 3.56}, {"from": "D", "to": "D", "in which": "the guest moves 1.8 Å", "top, eV": 3.6}, {"from": "D", "to": "C", "in which": "an atom of B moves 1.42 Å and the guest moves 1.29 Å", "top, eV": 3.56}, {"from": "C", "to": "B", "in which": "an atom of B moves 1.5 Å", "top, eV": 1.32}, {"from": "B", "to": "A", "in which": "an atom of B moves 0.65 Å and an atom of B moves 0.59 Å", "top, eV": 0.77}]}, "notes_on_the_results": {"doubts": ["In r²SCAN this ideal crystal would gain by forming vacancies at any chemical potentials, so a real one probably differs from it, and nothing is given for an equilibrium.", "The search stopped with hops still untried that might give a lower path."]}, "run_times": ["r²SCAN relaxation of the perfect supercell, in our DFT code (192 atoms): 106 s on 16 vCPUs (AMD EPYC).", "r²SCAN single points at the full cutoff, on the fine mesh with a search for lower electronic states, and on the coarse mesh, in our DFT code (192 atoms): 793 s on 16 vCPUs (AMD EPYC).", "single points in PBEsol, RPBE, optB86b-vdW, in our DFT code (192 atoms): 202 s on 8 vCPUs (AMD EPYC).", "relaxations of a reference crystal or molecule in each functional, in our DFT code, 8 runs (1 to 36 atoms): 5 to 49 s each on 8 vCPUs (AMD EPYC).", "a search for forms and paths with the learned potential PET-OMat-S 1.0, which only proposes structures (193 atoms): 4,438 s on 8 vCPUs (Intel Xeon).", "a stretch of the search for the lowest path, which is many r²SCAN relaxations and elastic bands, in our DFT code, 6 runs (193 atoms): 2,714 to 7,443 s each on 16 vCPUs (AMD EPYC, Intel Xeon).", "a stretch of the search for the lowest path, which is many r²SCAN relaxations and elastic bands, in our DFT code, 2 runs (193 atoms): 966 to 1,502 s each on one H100.", "a search for forms and paths with the learned potential PET-MAD-S 1.6, which only proposes structures (193 atoms): 4,471 s on 8 vCPUs (Intel Xeon).", "r²SCAN single points at the full cutoff, on the fine mesh with a search for lower electronic states, and on the coarse mesh, in our DFT code, 5 runs (193 atoms): 32 to 41 s each on one H100.", "single points in PBEsol, RPBE, optB86b-vdW, in our DFT code (193 atoms): 35 s on one H100.", "single points in HSE06, in our DFT code (193 atoms): 57 s on one H100."]}